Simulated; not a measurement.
{"formula": "MgRh6Bi4", "space_group": "P-6m2", "property": "plasma frequency and Fermi velocity", "method": {"name": "r²SCAN", "program": "The DFT code and BoltzTraP2 26.3.1", "known_error": "In our tests on 28 metals, its plasma frequencies missed the measured ones by 13% in the median and were mostly too high, most of all in the magnets Fe and FeSn, at 1.7 and 2.6 times the measured."}, "notes": ["BoltzTraP2 interpolated the bands from 247 irreducible k-points. The sums over the Fermi surface are at 300 K, without spin–orbit coupling. The plasma frequency is Drude's, unscreened. All electrons are taken to have one mean free path λ, which isn't calculated. Correlations that make electrons heavier are left out."], "values": {"plasma_frequency_eV": 2.66, "rms_fermi_velocity_1e5_m_per_s": 3.02, "resistivity_times_mean_free_path_1e-16_ohm_m2": 23.1, "lowest_plasma_frequency_eV": 2.57, "highest_plasma_frequency_eV": 2.84, "resistivity_times_mean_free_path_along_best_axis_1e-16_ohm_m2": 20.6, "resistivity_times_mean_free_path_along_worst_axis_1e-16_ohm_m2": 24.7}, "structure": {"cell": {"a": 7.977, "c": 3.852}, "sites": [["Mg", "1a", 0, 0, 0], ["Rh", "3j", 0.5329, 0.4671, 0], ["Rh", "3k", 0.1934, 0.8066, 0.5], ["Bi", "1c", "1/3", "2/3", 0], ["Bi", "3k", 0.8128, 0.1872, 0.5]], "relaxed_in": "r²SCAN", "starting_structure": "a guess, made by putting other elements into a known structure and scaling its cell"}, "ground_state": {"method": "r²SCAN", "program": "dft", "energy_above_hull_meV_per_atom": 191, "magnetic_order": "none"}, "notes_on_the_results": {"notes": ["The plasma frequency is 2.57 eV in the ab plane and 2.84 along c, with a root mean square of 2.66. On their own k-mesh, these sums have 0.57 states per eV and atom at the Fermi level.", "The resistivity times λ is 24.7 × 10⁻¹⁶ Ω m² in the ab plane and 20.6 along c, with a harmonic mean of 23.1."]}, "run_times": {"this_property": ["r²SCAN single point with band energies (11 atoms, 250 k-points, bands at 49 k-points): 36 s on 4 vCPUs (AMD EPYC).", "r²SCAN single point with band energies, 4 runs (11 atoms, 250 k-points): from 14 s (bands at 108 k-points) to 46 s (bands at 320 k-points) on 16 vCPUs (AMD EPYC), summing to 2.2 min.", "BoltzTraP2, band interpolation and Boltzmann transport, 3 runs (11 atoms, 6 bands): from 2 s (49 irreducible k-points) to 3 s (247 irreducible k-points) on 4 vCPUs (Intel Xeon), summing to 7 s.", "Together these used 38 vCPU-minutes."]}}